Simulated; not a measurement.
{"formula": "Ti13Ir8Al9", "space_group": "R3m", "property": "Bader charges", "method": {"name": "r²SCAN, with Bader's analysis of the density", "program": "our DFT code", "known_error": "In our tests on over 100 crystals, our DFT code's and VASP's mean charges of an element differed by 0.01 e in the median, and by about 0.3 e at most, in perchlorates, where our DFT code's match a calculation with all the electrons."}, "notes": ["Sites are numbered by element in the order of the structure's list, and are given only where an element's atoms differ by 0.05 e or more.", "A Bader charge is not an oxidation state: in a salt it's usually smaller, and in an alloy it also counts how the atoms share the space.", "Our own script averages the atoms' charges, and gives any maximum of the density on a bond between two like atoms of a non-metal or metalloid to those atoms.", "Electrons between the atoms, as in an electride, count as an atom's unless the density has a maximum there.", "The values leave out spin–orbit coupling.", "The remaining notes are on the crystal's structure and ground state.", "r²SCAN can give a metal moments that are too large, or that the real one lacks, and can choose the wrong order."], "values": {"mean_charges_e": {"Ti": 1.31, "Ir": -3.95, "Al": 1.62}, "charges_of_unlike_sites_e": {"Ti1": 1.39, "Ti2": 1.29, "Ti3": 1.23, "Ti4": 1.4, "Ti5": 1.29, "Ir1": -3.92, "Ir2": -2.87, "Ir3": -3.94, "Ir4": -4.32, "Al1": 1.54, "Al2": 1.6, "Al3": 1.72, "Al4": 1.59, "Al5": 1.65}, "mean_basin_volumes_Å3": {"Ti": 10.7, "Ir": 32.2, "Al": 7.6}}, "structure": {"cell": {"a": 8.682, "c": 21.374}, "sites": [["Ti", "3a", 0, 0, 0], ["Ti", "9b", 0.1249, 0.8751, 0.3412], ["Ti", "9b", 0.1406, 0.8594, 0.6928], ["Ti", "9b", 0.1703, 0.8297, 0.8305], ["Ti", "9b", 0.1996, 0.8004, 0.2177], ["Ir", "3a", 0, 0, 0.1228], ["Ir", "3a", 0, 0, 0.6261], ["Ir", "9b", 0.1648, 0.8352, 0.9553], ["Ir", "9b", 0.1686, 0.8314, 0.4572], ["Al", "3a", 0, 0, 0.2422], ["Al", "3a", 0, 0, 0.4521], ["Al", "3a", 0, 0, 0.7766], ["Al", "9b", 0.1601, 0.8399, 0.0831], ["Al", "9b", 0.2079, 0.7921, 0.5708]], "relaxed_in": "r²SCAN", "starting_structure": "a guess, made by putting other elements into another crystal's structure, and relaxing or resizing it with learned potentials"}, "ground_state": {"method": "r²SCAN", "program": "our DFT code", "energy_above_hull_meV_per_atom": 0, "magnetic_order": "ferrimagnetic"}, "run_times": {"this_property": ["Our DFT code, r²SCAN single point with Bader charges (30 atoms, 6×6×6 k-mesh, spin-polarised): 4.0 min on 16 vCPUs (Intel Xeon)."]}}